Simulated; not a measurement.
{"formula": "SrLa3V4O16", "space_group": "P-4m2", "property": "band gap", "method": {"name": "HSE06, without phonons or spin–orbit coupling", "program": "dft", "known_error": "We have no test on such magnets, and in our tests on 44 magnetic insulators of 3d metals HSE06 missed the measured gap by 0.7 eV on average."}, "notes": ["Whether the gap is direct is left open, since the calculated cell is nearly 2 copies of a smaller one, whose bands it folds together.", "The remaining notes are on the crystal's structure and ground state.", "Without a U, r²SCAN can turn an insulating oxide or halide with moments into a metal.", "r²SCAN can give a metal moments that are too large, or that the real one lacks, and can choose the wrong order."], "caution": "The crystal's structure or ground state is in some doubt; see the notes after the results.", "structure": {"cell": {"a": 7.488, "c": 6.569}, "sites": [["Sr", "1a", 0, 0, 0], ["La", "1c", 0.5, 0.5, 0.5], ["La", "2g", 0, 0.5, 0.2433], ["V", "1b", 0.5, 0.5, 0], ["V", "1d", 0, 0, 0.5], ["V", "2g", 0, 0.5, 0.7439], ["O", "4j", 0.1808, 0, 0.6589], ["O", "4j", 0.3257, 0, 0.0909], ["O", "4k", 0.1778, 0.5, 0.5774], ["O", "4k", 0.3234, 0.5, 0.1651]], "relaxed_in": "r²SCAN", "starting_structure": "a guess, made by putting other elements into another crystal's structure, and relaxing or resizing it with learned potentials"}, "values": {"band_gap_eV": 0.34, "gap_type": null, "least_direct_gap_eV": null, "sizes_of_the_largest_moments_within_atomic_spheres_μB": {"O": 0.21, "V": 0.14}}, "ground_state": {"method": "r²SCAN", "program": "dft", "energy_above_hull_meV_per_atom": 65, "band_gap_eV": 0.0, "magnetic_order": "ferromagnetic", "kind_of_order_is_decided_in_this_method": false}, "notes_on_the_results": {"notes": ["The remaining notes are on the crystal's structure and ground state.", "The magnetic order is undecided, since a rougher run with opposed spins, which are slight within the atomic spheres, ended near or below parallel spins and wasn't followed up.", "The ground state's Fermi level lies about 0.1 eV below a gap of about 3.4 eV, with 1 hole between them for every 24 atoms. A functional without exact exchange, or a high symmetry, can spread out a carrier that the real crystal traps."]}, "run_times": {"this_property": ["HSE06 single point with band energies, 2 runs (24 atoms, 36 k-points, spin-polarised): 91 s (bands at 4 k-points) and 1.8 min (bands at 6 k-points) on 16 vCPUs (AMD EPYC).", "PBEsol+U single point (24 atoms, 8 k-points, spin-polarised): 12 s on 4 vCPUs (AMD EPYC).", "HSE06 single point (24 atoms, 36 k-points, spin-polarised): 61 s on 16 vCPUs (AMD EPYC).", "Together these used 70 vCPU-minutes."]}}